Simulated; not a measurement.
{"title": "Diffusion of Na through Ta₂AlC, as an interstitial", "series": ["Guests in Ta₂AlC, between the sites", "Na in conducting carbides, between the sites"], "method": "Plane-wave PAW DFT in our DFT code, in a neutral periodic cell of the ideal crystal, of fixed size, at 0 K, with no zero-point energy or spin–orbit coupling. The learned potential PET-OMat-S 1.0 proposed starting structures, and gives none of the values. r²SCAN relaxed them with quicker settings: a 2×2×2 k-mesh, a smearing of 0.2 eV, coarser grids, larger cores for a host's late metals, and plane waves that fade out around 390 eV. r²SCAN's energies are single points at those structures, on a 6×6×5 mesh (interpolated from a coarser one) with that cutoff at 390 eV and a search for lower electronic and magnetic states, and are extrapolated from a smearing of 0.1 eV to none. PBEsol, RPBE and optB86b-vdW gave single points on the coarse mesh, with spin only where r²SCAN has moments and with those structures stretched to each one's own lattice, and take r²SCAN's correction for the mesh. Tantalum has 13 valence electrons.", "search": "The potential found 21 forms and tried 100 paths between them. r²SCAN then made 37 relaxations, screened the saddles that could matter by single points, and made 23 climbing-image elastic bands, from bent starts. No saddle's vibrations were calculated. The search lets the guest push out a host atom that stays near, but adds no other defect to the ideal crystal. This is diffusion through the perfect lattice, while in a real film grain boundaries are often much faster.", "definitions": "The migration barrier is the highest saddle of the lowest path found on which the guest can travel without end, over the defect's lowest form. The highest saddle over the guest's own element is the solution energy plus the barrier. The guest comes from body-centred cubic Na. The host's formation energy takes its carbon from diamond. A relaxation volume is by how much the defect would swell the crystal at a fixed shape (which the bulk modulus also assumes), and directions are on the conventional cell's three axes.", "known_errors": "Interstitials' barriers in compounds haven't been checked against measurements. In tests, a final mesh 1.6 times as dense moved 9 barriers by 0.01 eV on average (0.4% of their size, and 0.03 eV at most), and 21 vacancies' formation energies by 0.03 eV on average (1.4% of their size, and 0.13 eV at most). Cells of twice the size moved 14 barriers by 0.09 eV on average (3.0% of their size, and 0.39 eV at most), and 12 vacancies' formation energies by 0.07 eV on average (2.3% of their size, and 0.29 eV at most). VASP in our DFT code's place moved 7 barriers by 0.01 eV on average (0.3% of their size, and 0.02 eV at most), and 4 vacancies' formation energies by 0.01 eV on average (0.3% of their size, and 0.02 eV at most). The search can miss a lower path or form. Of 53 routes that a test searched again, twice as hard and with other potentials, 4 ended with a saddle or a resting form over 0.1 eV lower, and 2 with one that much higher, by up to 23% of the barrier. ", "host": {"name": "Ta₂AlC", "structure": "layered MAX phase", "space_group": "P6_3/mmc (194)", "r²SCAN lattice constants, Å": [3.076, 3.076, 13.93], "r²SCAN bulk modulus, GPa": 205, "supercell": "128 sites, at least 12.3 Å from their images", "formation energy, eV per atom": {"r²SCAN": -0.62, "PBEsol": -0.58, "RPBE": -0.56, "optB86b-vdW": -0.57}}, "values": {"migration barrier, eV": {"r²SCAN": 0.26, "PBEsol": 0.18, "RPBE": 0.19, "optB86b-vdW": 0.19}, "solution energy, eV": {"r²SCAN": 4.77, "PBEsol": 4.73, "RPBE": 4.8, "optB86b-vdW": 4.63}, "highest saddle over the guest's own element, eV": {"r²SCAN": 5.03, "PBEsol": 4.91, "RPBE": 4.98, "optB86b-vdW": 4.82}, "directions": "That barrier is for travel within the (0 0 1) plane or any equivalent.", "migration barrier in all three dimensions (an upper bound), eV": {"r²SCAN": 8.48, "PBEsol": 8.56, "RPBE": 8.33, "optB86b-vdW": 8.28}, "agreement": "r²SCAN, PBEsol, RPBE and optB86b-vdW put the migration barrier from 0.18 to 0.26 eV, a spread of 31% of r²SCAN's value."}, "rates": {"about": "Each is log₁₀ of a rate in s⁻¹, as ν exp(−E/kT) with that functional's energy. ν is 2.1 THz, the frequency in a sine-shaped well of the limiting hop's r²SCAN height, length and mass. That leaves out the entropy and the number of equivalent hops, which can add two or more decades, and an error of 0.1 eV is 0.75 decades at 400 °C. Where the barrier is under a few kT, this law doesn't hold.", "one interstitial's passages over the highest saddle": {"100 °C": {"r²SCAN": 8.8, "PBEsol": 9.9, "RPBE": 9.8, "optB86b-vdW": 9.8}, "400 °C": {"r²SCAN": 10.4, "PBEsol": 11.0, "RPBE": 10.9, "optB86b-vdW": 10.9}, "800 °C": {"r²SCAN": 11.1, "PBEsol": 11.5, "RPBE": 11.5, "optB86b-vdW": 11.5}}}, "the lowest form, in r²SCAN": {"form": "The guest is on a site of Al, 0.67 Å from its centre. An atom of Al lies off the sites, 2.29 Å from the guest.", "guest's nearest atoms' distances, Å": {"Al": [2.29, 2.65, 2.67], "Ta": [2.62, 2.62]}, "guest's moment, μB": 0.0, "relaxation volume, Å³": 15.6, "atoms around the guest (x y z from it, Å)": "Al 0.03 2.29 0.00; Ta 0.03 -1.20 -2.33; Ta 0.03 -1.20 2.33; Al -1.53 -2.16 0.00; Al 1.58 -2.14 0.00; Ta -1.52 1.57 2.22; Ta -1.52 1.57 -2.22; Al -3.08 0.65 0.00; Ta 1.58 1.57 -2.22; Ta 1.58 1.57 2.22; Al 3.13 0.64 0.00"}, "the highest saddle, in r²SCAN": {"on a hop in which": "the guest moves 1.92 Å, an atom of Al moves 1.54 Å and an atom of Al moves 1.52 Å", "guest's nearest atoms' distances, Å": {"Al": [2.4, 2.4, 2.61, 2.96], "Ta": [2.65, 2.65, 3.08, 3.08, 3.08, 3.08]}, "guest's moment, μB": 0.0, "relaxation volume, Å³": 16.5, "atoms around the guest (x y z from it, Å)": "Al 2.40 -0.02 0.00; Al -2.40 -0.02 0.00; Al 0.00 -2.61 0.00; Ta 0.00 1.27 -2.33; Ta 0.00 1.27 2.33; Al 0.00 2.96 0.00; Ta 1.54 -1.48 -2.22; Ta 1.54 -1.48 2.22; Ta -1.54 -1.48 -2.22; Ta -1.54 -1.48 2.22"}, "path": {"about": "Energies here are r²SCAN's with the quicker settings, over form A, which is the lowest with the final ones. These hops can be repeated without end, and each round advances the guest by 2.66 Å along [1 2 0] on average.", "forms": {"A": {"energy, eV": 0.0, "form": "The guest is on a site of Al, 0.67 Å from its centre. An atom of Al lies off the sites, 2.29 Å from the guest."}, "B": {"energy, eV": 0.0, "form": "The guest is on a site of Al, 0.01 Å from its centre. An atom of Al (3.5 Å from the guest) lies off the sites, 2.34 Å from an atom of Al."}}, "hops": [{"from": "A", "to": "B", "in which": "an atom of Al moves 1.79 Å and an atom of Al moves 1.64 Å", "top, eV": null, "note": "Its top wasn't converged in DFT, but was judged to lie below the highest."}, {"from": "B", "to": "A", "in which": "an atom of Al moves 1.79 Å and an atom of Al moves 1.64 Å", "top, eV": null, "note": "Its top wasn't converged in DFT, but was judged to lie below the highest."}, {"from": "A", "to": "A", "in which": "the guest moves 1.92 Å, an atom of Al moves 1.54 Å and an atom of Al moves 1.52 Å", "top, eV": 0.36}]}, "run_times": ["r²SCAN relaxation of the perfect supercell, in our DFT code (128 atoms): 80 s on 16 vCPUs (AMD EPYC).", "r²SCAN single points at the full cutoff, on the fine mesh with a search for lower electronic states, and on the coarse mesh, in our DFT code (128 atoms): 468 s on 32 vCPUs (AMD EPYC).", "single points in PBEsol, RPBE, optB86b-vdW, in our DFT code (128 atoms): 204 s on 8 vCPUs (AMD EPYC).", "relaxations of a reference crystal or molecule in each functional, in our DFT code, 10 runs (1 to 8 atoms): 4 to 43 s each on 8 vCPUs (AMD EPYC, Intel Xeon).", "a search for forms and paths with the learned potential PET-OMat-S 1.0, which only proposes structures, 2 runs (129 atoms): 1,819 to 1,959 s each on 8 vCPUs (AMD EPYC).", "a stretch of the search for the lowest path, which is many r²SCAN relaxations and elastic bands, in our DFT code (129 atoms): 1,144 s on one H100.", "r²SCAN single points at the full cutoff, on the fine mesh with a search for lower electronic states, and on the coarse mesh, in our DFT code, 4 runs (129 atoms): 30 to 45 s each on one H100.", "single points in PBEsol, RPBE, optB86b-vdW, in our DFT code (129 atoms): 47 s on one H100."]}